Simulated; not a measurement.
{"formula": "Y2MgRh4Si3", "space_group": "P-4m2", "property": "orbital make-up of the electronic states", "method": {"name": "r²SCAN, with Löwdin's projections of the states", "program": "our DFT code", "known_error": "In our tests on 61 crystals, our DFT code and VASP agreed within 0.05 eV on a centre and 1 point on a share nine times in ten, but another choice of orbitals often changes a share by 10 to 60% of itself, and typically moves a centre by 0.1 eV, or by 0.3 for an early metal's d and 0.7 for a metal's p."}, "notes": ["Our DFT code projects the states on free atoms' orbitals, made orthogonal by Löwdin's method, and our own script averages over energy, so counts and shares are approximate.", "A shell's centre is the mean energy of the middle 80% of its filled states, over all its element's atoms, and its marks are the means around their 10% and 90% points. Its count includes its share of the bonds, so a formally empty shell has one too.", "Energies are from the Fermi level, and states are counted down to −12 eV, or −17 for Y 4d and Si 3p. A shell may have gaps between its marks, so its centre is a mean and needn't be a level. Weight in a distant band can pull a mark far out, and the centre too.", "Densities of states are of both spins, and are converged to about 5%, except beside narrow peaks and in dips. Those at the Fermi level are averaged over about 0.1 eV, so beside a steep edge they take in its tail.", "The rest of the states lies in shells that aren't named, such as most elements' outer s, or in no orbital, as between the atoms. Most metals' empty p shells aren't projected on, so their neighbours' counts and shares take in part of that weight.", "The d shell of Y is wide enough to take in part of the neighbours' states, so its weight in the filled states and at the Fermi level can be too high."], "values": {"filled_shells": {"Y 4d": {"electrons_per_atom": 2.0, "centre_eV": -2.8, "lower_mark_eV": -7.0, "upper_mark_eV": -0.3}, "Rh 4d": {"electrons_per_atom": 8.5, "centre_eV": -3.1, "lower_mark_eV": -5.1, "upper_mark_eV": -1.6}, "Si 3p": {"electrons_per_atom": 2.9, "centre_eV": -3.79, "lower_mark_eV": -5.6, "upper_mark_eV": -0.8}}, "states_at_the_fermi_level_per_eV_per_atom": 0.64, "mean_states_per_eV_per_atom_in_ranges_from_the_fermi_level": {"−1.5 to 0 eV": 0.42, "−0.3 to 0 eV": 0.47, "0 to 0.3 eV": 0.65, "0 to 1.5 eV": 0.53}, "shares_at_the_fermi_level_percent": {"Y 4d": 30, "Rh 4d": 29, "Si 3p": 27, "the rest": 15}, "states_at_the_fermi_level_per_eV_per_atom_of_its_element": {"Y 4d": 0.96, "Rh 4d": 0.46, "Si 3p": 0.57}}, "structure": {"cell": {"a": 4.068, "c": 10.214}, "sites": [["Y", "2g", 0, 0.5, 0.2556], ["Mg", "1a", 0, 0, 0], ["Rh", "1c", 0.5, 0.5, 0.5], ["Rh", "1d", 0, 0, 0.5], ["Rh", "2g", 0, 0.5, 0.8558], ["Si", "1b", 0.5, 0.5, 0], ["Si", "2g", 0, 0.5, 0.6246]], "relaxed_in": "r²SCAN", "starting_structure": "a guess, made by putting other elements into a known structure and scaling its cell"}, "ground_state": {"method": "r²SCAN", "program": "our DFT code", "energy_above_hull_meV_per_atom": 32, "magnetic_order": "none"}, "notes_on_the_results": {"notes": ["Within 1.5 eV of the Fermi level the density of states, per eV and atom and averaged over about 0.1 eV, is highest (0.75) at +0.10 eV. It stays above half of that from −0.93 to +1.38 eV. Within 1.5 eV of the Fermi level it is lowest (0.34) at the upper end of that range."]}, "run_times": {"this_property": ["Our DFT code, r²SCAN single point with density of states (10 atoms, 324 k-points, 1,792-point k-mesh for the density of states): 25 s on 16 vCPUs (AMD EPYC)."]}}